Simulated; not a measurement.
{"series": "The ideal strength of B2 RuSi in tension along [1 1 1], by pressure", "what_changes": "the hydrostatic pressure", "about": "These values are gathered from the members' own records, and the series may have further members that aren't given here. A pair of members is compared in the methods that have both. The methods disagree on it if two put it in opposite orders, each by more than any stated margin, and it's otherwise too close to tell if one is within that margin. Signs are counted likewise. A percentage is null where the mean size is within the margin. Agreement between methods doesn't show that they're right.", "quantities": [{"quantity": "the peak stress, in GPa", "methods_and_checks": [{"for": ["-2 GPa", "4 GPa", "8 GPa"], "about": "The ideal strength is the first peak of the true stress against the engineering strain, along a path that keeps the cell's periodicity and the symmetry that the load leaves. It is an upper bound for a crystal with no defects, and real ones usually fail far below it. Each functional followed its own path in VASP 6.6.1 (a patched build). Values of this sort haven't been checked against measurements."}, {"for": ["0 GPa"], "about": "The ideal strength is the first peak of the true stress against the engineering strain, along a path that keeps the cell's periodicity and the symmetry that the load leaves. It is an upper bound for a crystal with no defects, and real ones usually fail far below it. Each functional followed its own path in VASP 6.6.1 (a patched build). On the cases calculated so far, the main method missed its check against published measurements, most of them taken from abstracts or at second hand: the limit in tension should be at least the strength of the best whiskers, nanowires and sheets, and was 2.4 times that at the median of 31 axes. But it was over 10% below in 5, mostly fcc metals along [1 1 0], whose measurements are themselves doubtful. Over all, the order was right in 84% of the pairs whose measurements differ by over 30%."}], "members": [{"member": "-2 GPa", "note": "In r²SCAN the path becomes unstable at about 7.3% strain and 13.0 GPa, which is 64% of its highest stress, by a soft phonon at Γ. Beyond that the crystal would leave this path. It may fail there, or turn into a less symmetric form that carries more, which wasn't followed.", "r2SCAN": 20.3, "PBEsol": 21.0, "RPBE": 17.5}, {"member": "0 GPa", "note": "In r²SCAN the path becomes unstable at about 7.7% strain and 14.1 GPa, which is 66% of its highest stress, by a soft phonon at Γ. Beyond that the crystal would leave this path. It may fail there, or turn into a less symmetric form that carries more, which wasn't followed.", "r2SCAN": 21.4, "PBEsol": 22.0, "RPBE": 18.5}, {"member": "4 GPa", "note": "In r²SCAN the path becomes unstable at about 8.4% strain and 16.3 GPa, which is 69% of its highest stress, by a soft phonon at q = (0, 0.5, 0.5). Beyond that the crystal would leave this path. It may fail there, or turn into a less symmetric form that carries more, which wasn't followed.", "r2SCAN": 23.5, "PBEsol": 23.9, "RPBE": 20.5}, {"member": "8 GPa", "note": "In r²SCAN the path becomes unstable at about 8.8% strain and 18.2 GPa, which is 71% of its highest stress, by a soft phonon at q = (0, 0.5, 0.5). Beyond that the crystal would leave this path. It may fail there, or turn into a less symmetric form that carries more, which wasn't followed.", "r2SCAN": 25.5, "PBEsol": 25.8, "RPBE": 22.4}], "agreement": {"margin": 0.2, "all methods": {"on_each_member's_sign": {"agree": 4, "disagree": 0}, "on_each_pair's_order": {"agree": 6, "disagree": 0}}, "PBEsol against r2SCAN": {"on_each_member's_sign": {"agree": 4, "disagree": 0}, "on_each_pair's_order": {"agree": 6, "disagree": 0}, "mean_difference": 0.5, "mean_absolute_difference_as_percent_of_the_mean_size": 2.2, "mean_absolute_difference_in_changes_between_members_as_percent_of_their_mean_size": 7.9}, "RPBE against r2SCAN": {"on_each_member's_sign": {"agree": 4, "disagree": 0}, "on_each_pair's_order": {"agree": 6, "disagree": 0}, "mean_difference": -2.95, "mean_absolute_difference_as_percent_of_the_mean_size": 13.0, "mean_absolute_difference_in_changes_between_members_as_percent_of_their_mean_size": 5.6}}}, {"quantity": "the strain at the peak, in per cent", "methods_and_checks": [{"for": ["-2 GPa", "4 GPa", "8 GPa"], "about": "The ideal strength is the first peak of the true stress against the engineering strain, along a path that keeps the cell's periodicity and the symmetry that the load leaves. It is an upper bound for a crystal with no defects, and real ones usually fail far below it. Each functional followed its own path in VASP 6.6.1 (a patched build). Values of this sort haven't been checked against measurements."}, {"for": ["0 GPa"], "about": "The ideal strength is the first peak of the true stress against the engineering strain, along a path that keeps the cell's periodicity and the symmetry that the load leaves. It is an upper bound for a crystal with no defects, and real ones usually fail far below it. Each functional followed its own path in VASP 6.6.1 (a patched build). On the cases calculated so far, the main method missed its check against published measurements, most of them taken from abstracts or at second hand: the limit in tension should be at least the strength of the best whiskers, nanowires and sheets, and was 2.4 times that at the median of 31 axes. But it was over 10% below in 5, mostly fcc metals along [1 1 0], whose measurements are themselves doubtful. Over all, the order was right in 84% of the pairs whose measurements differ by over 30%."}], "members": [{"member": "-2 GPa", "note": "In r²SCAN the path becomes unstable at about 7.3% strain and 13.0 GPa, which is 64% of its highest stress, by a soft phonon at Γ. Beyond that the crystal would leave this path. It may fail there, or turn into a less symmetric form that carries more, which wasn't followed.", "r2SCAN": 22.5, "PBEsol": 27.5, "RPBE": 30.0}, {"member": "0 GPa", "note": "In r²SCAN the path becomes unstable at about 7.7% strain and 14.1 GPa, which is 66% of its highest stress, by a soft phonon at Γ. Beyond that the crystal would leave this path. It may fail there, or turn into a less symmetric form that carries more, which wasn't followed.", "r2SCAN": 22.5, "PBEsol": 27.5, "RPBE": 27.5}, {"member": "4 GPa", "note": "In r²SCAN the path becomes unstable at about 8.4% strain and 16.3 GPa, which is 69% of its highest stress, by a soft phonon at q = (0, 0.5, 0.5). Beyond that the crystal would leave this path. It may fail there, or turn into a less symmetric form that carries more, which wasn't followed.", "r2SCAN": 22.5, "PBEsol": 27.5, "RPBE": 27.5}, {"member": "8 GPa", "note": "In r²SCAN the path becomes unstable at about 8.8% strain and 18.2 GPa, which is 71% of its highest stress, by a soft phonon at q = (0, 0.5, 0.5). Beyond that the crystal would leave this path. It may fail there, or turn into a less symmetric form that carries more, which wasn't followed.", "r2SCAN": 22.5, "PBEsol": 27.5, "RPBE": 27.5}], "agreement": {"margin": 2.0, "all methods": {"on_each_member's_sign": {"agree": 4, "disagree": 0}, "on_each_pair's_order": {"agree": 0, "disagree": 0, "too_close_to_tell": 6}}, "PBEsol against r2SCAN": {"on_each_member's_sign": {"agree": 4, "disagree": 0}, "on_each_pair's_order": {"agree": 0, "disagree": 0, "too_close_to_tell": 6}, "mean_difference": 5.0, "mean_absolute_difference_as_percent_of_the_mean_size": 22.2, "mean_absolute_difference_in_changes_between_members_as_percent_of_their_mean_size": null}, "RPBE against r2SCAN": {"on_each_member's_sign": {"agree": 4, "disagree": 0}, "on_each_pair's_order": {"agree": 0, "disagree": 0, "too_close_to_tell": 6}, "mean_difference": 5.62, "mean_absolute_difference_as_percent_of_the_mean_size": 25.0, "mean_absolute_difference_in_changes_between_members_as_percent_of_their_mean_size": null}}}]}